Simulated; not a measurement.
{"reaction": "HfI4 + SiH(OSiH3)3 → HfHI3 + SiI(OSiH3)3", "site": "SiH(OSiH3)3 stands for a hydride. The surface is silica.", "what": "Exchange. It breaks Hf–I and Si–H, and makes Hf–H and Si–I.", "about": "In area-selective deposition, unwanted growth often starts at a few sites or flaws of the surface that should stay bare. This is one first reaction at such a site, of a precursor, a fragment of one, an inhibitor, a co-reactant or a by-product. The second reactant is a small molecule that stands for one site of a surface, and its other groups only cap the bonds that would go on into the solid. It's free in the gas, so it lacks the solid's stiffness, crowding and neighbouring sites, and a cap that bends round and binds can set a value or a trend. Each molecule is taken as a monomer, though some dimerise, as many of Al's do. The entropies and rates are those of two free molecules, so they don't give a chance of sticking to a surface. The reaction was listed by rule, so the same pair may react faster in another way, and its molecules may never have been made. A complex may be held by a cap, and needn't be the lowest. Formulas show which atoms were joined at the start, and no multiple bonds.", "method": {"program": "PySCF 2.15.1, in Gaussian basis sets with density fitting. Elements beyond Kr have scalar-relativistic core potentials, and lighter ones no relativity.", "search": "The learned potential OrbMol-v2 searched each molecule's shapes, conformers and spins. It sought the path from random guesses with the bonds half made, and by drawing the free molecules together, and followed each saddle down on both sides. Isomers of one complex are taken to interconvert freely.", "structures": "The lowest few forms of each molecule and the lowest path's saddles were relaxed in ωB97X-D3(BJ), in def2-TZVP with def2-SVP on C and H. So were that path's intermediates, and the reactants' complex and the deepest one where the potential binds them by over 34 kJ/mol, in one whole spin. That functional also gave the harmonic vibrations (by finite differences), the dipoles, the Mayer bond orders and the Hirshfeld charges, whose free atoms are spherical, spin-restricted Hartree–Fock ones.", "energies": "Single points on those structures in def2-TZVPD, with no counterpoise correction. ωB97M-V is the main method, and each molecule has the spin that is lowest in it. Open shells are unrestricted, and so is a singlet saddle, pair's complex or molecule with a partly filled d shell, where ωB97X-D3(BJ) finds that lower. Those states were tested for stability only in that functional, from which the others start. The d⁰ molecules of Cr, Ru and Os were tested too, unless a doubt says otherwise, but are taken as open shells only where all four functionals prefer that by 8 kJ/mol or more, since exact exchange favours it. Other singlet molecules are restricted and untested. r²SCAN has no exact exchange, and usually puts barriers too low. Spin–orbit coupling is left out, but for the levels of free O, OH and halogen atoms, which are from separate first-order PBE0 runs in our DFT code.", "CCSD(T)": "On restricted Hartree–Fock orbitals with a frozen core, in def2-TZVPP, plus MP2's change on going to def2-QZVPP. It isn't extrapolated to a complete basis. Transition metals' outer s and p shells, and the d shells of Ga to Br and In to I, are correlated in these valence bases with no counterpoise correction, which overbinds their saddles and complexes (by up to 26 kJ/mol, or 39%, in a few tests in MP2).", "thermal_terms": "Ideal gases at 1 bar, of rigid rotors with unscaled harmonic vibrations, each in one conformer. The entropy of modes under about 100 cm⁻¹ is damped by Grimme's formula. All the methods share these terms.", "rates": "Transition-state theory from the free reactants over each saddle, with Eckart's tunnelling. That is in series with their meeting, as hard spheres 5 Å across, and with the products' parting, by detailed balance with such a meeting (or for a single product, with its falling apart at kT/h). They're forward rates, in the limit of high pressure, with any complex in a steady state. An error of 10 kJ/mol changes one eightfold at 300 °C. The shared entropies' error can be tenfold too, and isn't in the spread."}, "known_errors": ["Against measurements on small molecules, ωB97M-V missed three of our five marks. Its reaction enthalpies are off by 7 kJ/mol on average (8%) in 27 cases with no transition metal, which passed, and by 20 (24%) in 14 with one, which missed. Its 16 rates of abstraction are off threefold on average, which passed. Its 12 other rates are off twentyfold, and their changes between like cases by 106%, which missed. The worst are its only two of transition metals: Ti(NMe2)4 with NH3 is ten million times too slow, for no known reason, and Fe(CO)4 with H2, which changes spin, 20,000 times too fast. Its 20 activation energies are off by 7 kJ/mol (42%), which missed. In that order CCSD(T), which lacks that Ti case, is off by 6%, 16%, elevenfold, eightfold and 21%. Four more cases have no calculated rate. Nearly all the rates are of silanes and germanes, and none is of Mo, W, Ru, Rh or Ir, nor of an exchange between centres, a silylation, an addition to an oxo or a transfer of O.", "In 47 random cases with a rate, most of them small, a separate search from other random starts gave one over ten times higher in 1 (2%), by 300,000 times, and over ten times lower in 2.", "DFT refines only the potential's lowest saddle for a stage, unless that fails. ", "No site's model was checked against a measurement on a surface. So a small difference between two sites may be chance."], "molecules": {"HfI4": {"spin": "singlet", "reacting_bonds": ["Hf–I 2.64 Å, order 1.26"], "charges_e": ["Hf +0.39"], "dipole_D": 0.0, "symmetry_number": 12}, "SiH(OSiH3)3": {"spin": "singlet", "reacting_bonds": ["Si–H 1.47 Å, order 0.97"], "charges_e": ["Si +0.56"], "dipole_D": 0.9, "symmetry_number": 3}, "HfHI3": {"spin": "singlet", "reacting_bonds": ["Hf–H 1.82 Å, order 0.99"], "charges_e": ["Hf +0.46"], "dipole_D": 0.49, "symmetry_number": 3}, "SiI(OSiH3)3": {"spin": "singlet", "reacting_bonds": ["Si–I 2.43 Å, order 1.07"], "charges_e": ["Si +0.53"], "dipole_D": 0.03, "symmetry_number": 3}}, "reaction_enthalpy_at_298_K_kJ_mol": {"ωB97M-V": 99.8, "PW6B95-D3(BJ)": 111.5, "PBE0-D3(BJ)": 106.2, "r²SCAN-D4": 107.2, "CCSD(T)": 111.0, "range": "11.7 kJ/mol, 11% of their mean size", "signs": "agree"}, "of_which_zero_point_kJ_mol": -6.1, "reaction_entropy_at_298_K_J_mol_K": 26.1, "ωB97M-V_reaction_free_energy_at_1_bar_kJ_mol": {"100 °C": 89.8, "200 °C": 86.6, "300 °C": 83.3, "400 °C": 79.9}, "paths": [{"whole_spin": "singlet", "tries": 200, "path": "The lowest found. A lower one may exist.", "stages": [{"imaginary_mode_cm-1": "60i", "enthalpy_over_the_free_reactants_at_298_K_kJ_mol": {"ωB97M-V": 52.4, "PW6B95-D3(BJ)": 39.3, "PBE0-D3(BJ)": 46.2, "r²SCAN-D4": 65.0, "range": "25.7 kJ/mol, 51% of their mean size", "signs": "agree"}, "of_which_zero_point_kJ_mol": 5.2, "entropy_at_298_K_J_mol_K": -207.5, "parting": ["Hf–I 2.92 Å, order 0.59", "Si–H 1.59 Å, order 0.54"], "forming": ["Hf–H 2.00 Å, order 0.38", "Si–I 2.69 Å, order 0.65"], "other_bonds_between_the_two": ["Hf–Si 2.85 Å, order 0.22", "Hf–O 2.25 Å, order 0.36"], "charge_on_the_first_reactants_atoms_e": 0.0, "structure_Å": "Hf 0.00 0.00 0.00; I -2.09 -1.63 0.22; I -1.03 2.14 1.23; I 1.96 -0.87 1.60; I 0.96 -1.58 -2.27; Si 0.16 3.21 -4.55; H 0.48 2.41 -5.75; H 1.33 4.06 -4.19; H -1.03 4.06 -4.79; O -0.21 2.21 -3.28; Si 0.69 1.08 -2.54; H -0.63 0.67 -1.78; O 1.38 1.43 -1.05; Si 2.95 1.96 -0.69; H 3.21 3.11 -1.58; H 2.93 2.37 0.73; H 3.89 0.86 -0.95; O 2.01 1.12 -3.52; Si 3.08 0.24 -4.42; H 2.35 -0.76 -5.25; H 4.05 -0.45 -3.53; H 3.78 1.21 -5.29"}], "lowest_complexes_found": [{"what": "the reactants' complex", "enthalpy_over_the_free_reactants_at_298_K_kJ_mol": {"ωB97M-V": -42.5, "PW6B95-D3(BJ)": -49.6, "PBE0-D3(BJ)": -38.5, "r²SCAN-D4": -20.5, "range": "29.1 kJ/mol, 77% of their mean size", "signs": "agree"}, "entropy_at_298_K_J_mol_K": -197.0, "parting": ["Hf–I 2.70 Å, order 1.10", "Si–H 1.46 Å, order 0.95"], "forming": ["Hf–H 3.13 Å, order 0.04", "Si–I 3.64 Å, order 0.03"], "other_bonds_between_the_two": ["Hf–O 2.30 Å, order 0.30"], "charge_on_the_first_reactants_atoms_e": -0.02}]}], "rates": {"°C": [100, 200, 300, 400], "log10_rate_constant_cm3_per_molecule_and_s": {"ωB97M-V": [-24.6, -22.8, -21.6, -20.7], "PW6B95-D3(BJ)": [-24.0, -21.4, -20.4, -19.7], "PBE0-D3(BJ)": [-23.8, -22.1, -21.1, -20.3], "r²SCAN-D4": [-26.3, -24.2, -22.8, -21.7], "range": [2.5, 2.8, 2.4, 2.0]}, "ωB97M-V_log10_chance_per_collision": [-14.9, -13.1, -12.0, -11.2], "ωB97M-V_limited_at_300_°C_by": "a saddle", "ωB97M-V_tunnelling_factor_at_the_highest_saddle": [1.0, 1.0, 1.0, 1.0]}, "doubts": ["Some of these results are doubtful; see the notes after them."], "notes_on_the_results": {"doubts": ["The highest saddle is also held by another of the model's groups (Hf–O 2.25 Å, order 0.36). Unless that is a neighbouring group of the site itself, a surface may not offer it, so the saddle may lie too low."]}, "run_times": ["search over shapes, conformers and spins, with the learned potential OrbMol-v2, 4 runs (5 to 17 atoms): 11 to 74 s each on 4 vCPUs (AMD EPYC, Intel Xeon).", "ωB97X-D3(BJ) relaxations and vibrations, and single points in four functionals, in PySCF, 3 runs (5 to 17 atoms): 145 to 1,118 s each on 8 vCPUs (AMD EPYC).", "ωB97X-D3(BJ) relaxations and vibrations, and single points in four functionals, in PySCF (17 atoms): 1,228 s on 16 vCPUs (AMD EPYC).", "search for a reaction's path, with the learned potential OrbMol-v2, 2 runs (22 atoms): 673 to 721 s each on 16 vCPUs (AMD EPYC, Intel Xeon).", "ωB97X-D3(BJ) saddle search and vibrations, and single points in four functionals, in PySCF (22 atoms): 6,642 s on 32 vCPUs (AMD EPYC).", "ωB97X-D3(BJ) relaxation of a complex, its vibrations, and single points in four functionals, in PySCF (22 atoms): 7,575 s on 32 vCPUs (AMD EPYC).", "CCSD(T) in a triple-zeta basis, and MP2 in that and a quadruple-zeta one, in PySCF, 3 runs (5 to 17 atoms): 740 to 1,438 s each on 16 vCPUs (AMD EPYC).", "CCSD(T) in a triple-zeta basis, and MP2 in that and a quadruple-zeta one, in PySCF (17 atoms): 3,298 s on 32 vCPUs (AMD EPYC)."]}